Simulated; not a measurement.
{"material": "P6₃/mmc WB₂(0001) on C2/c CaGa₄O₇(20-1)", "family": "metals on semiconductors and insulators", "design": {"substrate": "CaGa4O7", "film": "WB2", "fit": 1}, "method": "One abrupt interface between two stoichiometric slabs in vacuum, at 0 K, with the film strained to the substrate. Indices are on the axes of each space group's standard setting. Each crystal was relaxed beforehand in r²SCAN+rVV10 in VASP. The learned potential PET-MAD ranked its faces and endings, and with D3 chose the arrangement, and but for magnetic metals and some other magnets set the film's thinning and inner displacements and each slab's far face, which DFT holds as they are. r²SCAN+rVV10 in our DFT code (PAW, 480 eV, dipole correction) relaxed up to 6 Å on each side of the interface, and the same atoms of each slab alone, for up to three pairs of endings. The values are those of the pair with the highest work of separation less the cost of its two cuts, which is the potential's less what the bare slabs gain in DFT. Band edges are those of the unstrained bulk crystals in HSE06, plus any spin–orbit shift from r²SCAN in VASP, lined up by the atoms' potentials in each slab's middle, and followed to the interface along any field there.", "check_against_measurements": {"summary": "The barriers were compared with published measurements on 249 pairs, whatever face was measured and with a pair's two barriers related by its measured gap, and were 0.45 eV off for electrons and 0.53 for holes (root mean square), with the largest misses on wide gaps. Their differences between two substrates under one metal beat predicting none, though for electrons only narrowly without the gaps of over 5 eV, but those between two metals on one substrate didn't: they were 0.44 eV off against 0.38, though 70% of those measured at 0.2 eV or more had the right sign. The works were compared with those of 62 pairs, mostly from liquid drops on ceramics or glass and then raised by 28% (the median by which the solid metals' calculated surface energies exceed their liquids' measured surface tensions), and were 0.76 J/m² too high on average, most of all on nitrides, SiC and diamond, and their differences were worse than predicting none (1.04 against 0.54 J/m²). The dipole is unchecked. Where two metals' barriers were calculated to differ by 0.65 eV or more, the measured difference was typically a third of that, so a ranking of metals is the calculation's, and may not hold in real contacts. The 25 electron barriers that were calculated at 0.6 eV or less, with 1.5 eV or more for holes, were 0.5 eV too low on average. About a fifth of the library was added after this comparison: most of its magnets, ordered alloys and semimetals, every crystal of over 24 atoms, and those with Pr, Nd or a noble gas. Eleven electron barriers with those metals, seven of them Cr's, were then 0.77 eV off, or 0.43 without Cr on BN, which was 2.2 eV too low. Three more were stopped unfinished.", "properties": {"electron barrier": {"bar": "missed, with an error in a change of substrate of 0.63 eV, against a bar of 0.40 and 1.31 for predicting no change", "least_change_taken_as_resolved": "0.65 eV"}, "hole barrier": {"bar": "missed, with an error in a change of substrate of 0.80 eV, against a bar of 0.40 and 1.71 for predicting no change", "least_change_taken_as_resolved": "0.8 eV"}}, "failed": {"a barrier's change between two metals on one substrate": "an error of 0.44 eV, against a bar of 0.40 and 0.38 for predicting no change", "work of separation": "an error in a change of 1.04 J/m², against a bar of 0.45 and 0.54 for predicting no change"}}, "known_limit": "Against measurements of liquid metals on crystals with a gap, this method's works of separation did worse than predicting no change. They are those of ideal, clean faces, and can be many times the measured ones, above all on diamond, SiC and nitrides.", "warnings": ["Nothing tests how far the two crystals would react in time, or whether this interface could be grown. Other faces, endings or oxygen contents can give very different values."], "caution": "Some of these results are doubtful; see the notes after them.", "substrate": {"formula": "CaGa4O7", "space_group": "C2/c", "lattice_lengths_A": [13.099, 9.117, 5.619], "face": "(20-1)", "cells_in_the_ending": 1, "outer_planes_before_relaxing": "Ga₂, O₂ at 0.6 Å, CaO₂ at 1.1 Å, O₂ at 1.6 Å (the cut goes through a plane of Ga₄, and leaves it partly filled, with Ga₂)", "on_the_relaxed_bare_face": "each element's outermost atom lies at a depth of 0.0 Å for O, 0.4 Å for Ga and 0.4 Å for Ca", "hse06_gap_eV": 4.48, "r2scan_rvv10_gap_without_spin_orbit_coupling_eV": 3.27, "spin_orbit_coupling_included": true, "bare_ionisation_energy_eV": 7.49, "bare_electron_affinity_eV": 3.01}, "film": {"formula": "WB2", "space_group": "P6_3/mmc", "lattice_lengths_A": [3.006, 3.006, 13.93], "face": "(0001)", "cells_in_the_ending": 1, "outer_planes_before_relaxing": "W, B at 1.6 Å, B at 2.2 Å", "on_the_relaxed_bare_face": "each element's outermost atom lies at a depth of 0.0 Å for W and 1.5 Å for B", "note": "The lattice lengths are the unstrained crystal's, and the bare levels the strained film's.", "bare_work_function_eV": 4.94}, "fit": "9 cells of WB₂(0001) on 1 of CaGa₄O₇(20-1), with [2-1-10] along [112], in 68.0 Å² and 204 atoms; the film is strained by +1.1% and −4.5% in the plane and +1.1% along its normal", "values": {"electron_barrier_eV": 0.84, "hole_barrier_eV": 3.64, "work_of_separation_J_per_m2": 2.11, "shortest_distance_across_A": 1.99, "interface_dipole_eV": 1.1}, "standard_errors": {}, "definitions": {"electron_barrier_eV": "The substrate's conduction edge less the Fermi level.", "hole_barrier_eV": "The Fermi level less the substrate's valence edge.", "work_of_separation_J_per_m2": "The energy to part the interface into two relaxed slabs, with the film still strained.", "shortest_distance_across_A": "The shortest distance between an atom of the substrate and one of the film.", "interface_dipole_eV": "How far joining raises the film's levels against the substrate's, from where a common vacuum level puts them."}, "search": ["the learned potential PET-MAD, with D3's dispersion, relaxed 32 placings of 2 pairs of endings, and has a work of separation of 2.32 J/m² for this one", "CaGa₄O₇ ends, before relaxing and in one cell of its face, in Ga₂, O₂ at 0.6 Å, CaO₂ at 1.1 Å, O₂ at 1.6 Å (the cut goes through a plane of Ga₄, and leaves it partly filled, with Ga₂)", "WB₂ ends, before relaxing and in one cell of its face, in W, B at 1.6 Å, B at 2.2 Å"], "other_endings": [], "bonding": "shortest distance across 1.99 Å (W–O, the film's atom first); contacts within 1.17 times their covalent radii and 0.7 Å of both atoms' shortest: W–O 10.3 per nm² at 1.99–2.49 Å, W–Ga 8.8 per nm² at 2.49–2.98 Å", "structure": {"cell_A": [[8.737, 0.0, 0.0], [3.98, 7.778, 0.0], [0.0, 0.0, 46.08]], "symbols": "Ga Ga O O O Ca O O O O Ga Ga Ga Ga O O O Ca O O O O Ga Ga Ga Ga O O O Ca O O O O Ga Ga Ga Ga O O O Ca O O O O Ga Ga Ga Ga O O O Ca O O O O Ga Ga Ga Ga O O O Ca O O O O Ga Ga Ga Ga O O O Ca O O O O Ga Ga Ga Ga O O O Ca O O O O Ga Ga B B W B B W B B W B B W B B W B B W B B W B B W B B W B B W B B W B B W B B W B B W B B W B B W B B W B B W B B W B B W B B W B B W B B W B B W B B W B B W B B W B B W B B W B B W B B W B B W B B W B B W B B W B B W", "substrate_atoms": 96, "positions_from_the_learned_potential_A": [[7.33, 5.47, 7.56], [5.01, 7.26, 7.46], [6.1, 6.18, 6.53], [1.76, 1.06, 7.86], [3.52, 6.62, 8.12], [4.21, 1.07, 8.37], [8.73, 6.38, 8.22], [7.61, 4.02, 8.59], [4.65, 3.27, 8.88], [6.4, 1.18, 8.95], [6.32, 2.95, 9.45], [9.12, 5.04, 9.51], [11.44, 7.6, 9.4], [1.41, 1.77, 9.55], [10.17, 3.58, 9.76], [3.01, 1.19, 10.25], [8.84, 0.71, 10.4], [3.53, 4.3, 10.47], [10.7, 6.25, 10.45], [8.19, 5.68, 11.01], [6.59, 3.27, 11.25], [5.1, 5.8, 11.41], [6.69, 4.99, 11.86], [9.57, 6.57, 11.9], [4.61, 7.48, 11.89], [3.53, 1.27, 11.97], [5.1, 0.45, 12.37], [3.7, 3.01, 12.52], [2.01, 0.55, 12.8], [6.73, 1.92, 13.07], [11.94, 7.7, 13.07], [10.11, 5.5, 13.33], [7.18, 5.1, 13.62], [8.79, 2.7, 13.81], [8.82, 4.47, 14.23], [11.51, 6.37, 14.26], [1.27, 1.45, 14.27], [3.96, 3.34, 14.3], [3.99, 5.12, 14.71], [5.6, 2.72, 14.91], [2.67, 2.31, 15.19], [6.05, 5.89, 15.45], [0.84, 0.11, 15.45], [10.77, 7.27, 15.72], [9.07, 4.85, 16.0], [7.67, 7.37, 16.2], [9.26, 6.58, 16.61], [8.2, 0.34, 16.64], [3.13, 1.24, 16.65], [6.05, 2.78, 16.68], [7.64, 2.0, 17.1], [6.24, 4.52, 17.29], [4.54, 2.1, 17.57], [9.27, 3.47, 17.84], [1.75, 1.47, 17.84], [3.91, 7.05, 18.1], [9.72, 6.64, 18.39], [2.58, 4.25, 18.58], [11.35, 6.02, 19.0], [1.32, 0.14, 19.03], [3.8, 3.0, 19.04], [6.49, 4.89, 19.07], [6.52, 6.66, 19.48], [8.13, 4.27, 19.68], [5.2, 3.86, 19.96], [8.58, 7.44, 20.23], [3.37, 1.66, 20.23], [0.58, 1.03, 20.5], [11.53, 6.33, 20.78], [6.2, 1.07, 21.23], [7.85, 0.26, 21.33], [1.99, 1.89, 21.42], [5.68, 2.8, 21.37], [8.55, 4.32, 21.47], [10.18, 3.57, 21.82], [8.71, 6.08, 22.14], [7.02, 3.66, 22.35], [2.85, 5.14, 22.82], [4.42, 3.12, 22.69], [2.54, 0.84, 22.86], [8.26, 0.06, 23.09], [4.99, 5.75, 23.37], [5.16, 7.48, 23.91], [3.84, 1.86, 23.89], [6.0, 4.35, 23.8], [8.61, 6.53, 23.9], [4.72, 0.41, 24.68], [10.05, 5.61, 24.75], [7.3, 5.41, 24.77], [6.94, 1.3, 24.32], [5.69, 3.01, 25.05], [2.85, 2.94, 24.99], [3.85, 6.96, 25.88], [8.75, 2.71, 24.26], [1.33, 1.79, 25.18], [8.8, 4.25, 25.21], [8.62, 4.55, 39.54], [10.1, 3.67, 39.55], [8.71, 2.82, 37.93], [10.14, 3.7, 36.33], [8.7, 2.82, 35.69], [10.14, 3.7, 34.13], [8.64, 4.56, 32.5], [8.74, 2.84, 32.5], [10.14, 3.7, 30.89], [8.72, 2.82, 29.34], [10.15, 3.71, 28.63], [8.63, 2.73, 27.23], [2.8, 4.55, 39.54], [4.28, 3.67, 39.55], [2.88, 2.82, 37.93], [4.32, 3.7, 36.33], [2.88, 2.82, 35.69], [4.32, 3.7, 34.13], [2.81, 4.56, 32.5], [2.91, 2.84, 32.5], [4.31, 3.69, 30.88], [2.88, 2.81, 29.31], [4.32, 3.66, 28.65], [2.89, 2.89, 27.1], [5.71, 4.55, 39.54], [7.19, 3.67, 39.55], [5.79, 2.82, 37.93], [7.23, 3.7, 36.33], [5.79, 2.82, 35.69], [7.23, 3.7, 34.13], [5.72, 4.56, 32.5], [5.82, 2.84, 32.5], [7.22, 3.7, 30.89], [5.79, 2.83, 29.32], [7.19, 3.72, 28.66], [5.82, 2.85, 27.04], [7.3, 1.96, 39.54], [8.78, 1.08, 39.55], [7.38, 0.23, 37.93], [8.82, 1.1, 36.33], [7.38, 0.22, 35.69], [8.81, 1.1, 34.13], [7.31, 1.97, 32.5], [7.41, 0.25, 32.5], [8.82, 1.09, 30.9], [7.37, 0.23, 29.33], [8.84, 1.06, 28.69], [7.4, 0.21, 27.18], [1.47, 1.96, 39.54], [2.95, 1.08, 39.55], [1.56, 0.23, 37.93], [2.99, 1.1, 36.33], [1.55, 0.22, 35.69], [2.99, 1.1, 34.13], [1.48, 1.97, 32.5], [1.58, 0.25, 32.5], [2.99, 1.1, 30.87], [1.58, 0.22, 29.28], [3.0, 1.12, 28.59], [1.53, 0.13, 27.08], [4.38, 1.96, 39.54], [5.87, 1.08, 39.55], [4.47, 0.23, 37.93], [5.9, 1.1, 36.33], [4.47, 0.22, 35.69], [5.9, 1.1, 34.13], [4.4, 1.97, 32.5], [4.5, 0.25, 32.5], [5.89, 1.11, 30.88], [4.46, 0.25, 29.28], [5.88, 1.14, 28.65], [4.52, 0.25, 27.07], [9.95, 7.14, 39.54], [11.43, 6.27, 39.55], [10.03, 5.41, 37.93], [11.47, 6.29, 36.33], [10.03, 5.41, 35.69], [11.47, 6.29, 34.13], [9.96, 7.15, 32.5], [10.06, 5.43, 32.5], [11.46, 6.28, 30.89], [10.02, 5.41, 29.32], [11.45, 6.26, 28.67], [10.02, 5.46, 27.13], [4.12, 7.14, 39.54], [5.61, 6.27, 39.55], [4.21, 5.41, 37.93], [5.64, 6.29, 36.33], [4.21, 5.41, 35.69], [5.64, 6.29, 34.13], [4.14, 7.15, 32.5], [4.24, 5.43, 32.5], [5.65, 6.29, 30.88], [4.22, 5.39, 29.32], [5.67, 6.26, 28.65], [4.18, 5.43, 27.15], [7.04, 7.14, 39.54], [8.52, 6.27, 39.55], [7.12, 5.41, 37.93], [8.56, 6.29, 36.33], [7.12, 5.41, 35.69], [8.55, 6.29, 34.13], [7.05, 7.15, 32.5], [7.15, 5.43, 32.5], [8.55, 6.29, 30.88], [7.13, 5.41, 29.3], [8.55, 6.32, 28.62], [7.13, 5.45, 27.09]], "relaxed_positions_A": [[7.33, 5.47, 7.56], [5.01, 7.26, 7.46], [6.1, 6.18, 6.53], [1.76, 1.06, 7.86], [3.52, 6.62, 8.12], [4.21, 1.07, 8.37], [8.73, 6.38, 8.22], [7.61, 4.02, 8.59], [4.65, 3.27, 8.88], [6.4, 1.18, 8.95], [6.32, 2.95, 9.45], [9.12, 5.04, 9.51], [11.44, 7.6, 9.4], [1.41, 1.77, 9.55], [10.17, 3.58, 9.76], [3.01, 1.19, 10.25], [8.84, 0.71, 10.4], [3.53, 4.3, 10.47], [10.7, 6.25, 10.45], [8.19, 5.68, 11.01], [6.59, 3.27, 11.25], [5.1, 5.8, 11.41], [6.69, 4.99, 11.86], [9.57, 6.57, 11.9], [4.61, 7.48, 11.89], [3.53, 1.27, 11.97], [5.1, 0.45, 12.37], [3.7, 3.01, 12.52], [2.01, 0.55, 12.8], [6.73, 1.92, 13.07], [11.94, 7.7, 13.07], [10.11, 5.5, 13.33], [7.18, 5.1, 13.62], [8.79, 2.7, 13.81], [8.82, 4.47, 14.23], [11.51, 6.37, 14.26], [1.27, 1.45, 14.27], [3.96, 3.34, 14.3], [3.99, 5.12, 14.71], [5.6, 2.72, 14.91], [2.67, 2.31, 15.19], [6.05, 5.89, 15.45], [0.84, 0.11, 15.45], [10.77, 7.27, 15.72], [9.07, 4.85, 16.0], [7.67, 7.37, 16.2], [9.26, 6.58, 16.61], [8.2, 0.34, 16.64], [3.13, 1.24, 16.65], [6.05, 2.78, 16.68], [7.64, 2.0, 17.1], [6.24, 4.52, 17.29], [4.54, 2.1, 17.57], [9.27, 3.47, 17.84], [1.75, 1.47, 17.84], [3.91, 7.05, 18.1], [9.72, 6.64, 18.39], [2.58, 4.25, 18.58], [11.35, 6.02, 19.0], [1.32, 0.14, 19.03], [3.8, 3.0, 19.04], [6.49, 4.89, 19.07], [6.52, 6.66, 19.48], [8.13, 4.27, 19.68], [5.2, 3.86, 19.96], [8.58, 7.44, 20.23], [3.37, 1.66, 20.23], [0.58, 1.01, 20.49], [11.5, 6.34, 20.77], [6.21, 1.08, 21.19], [7.85, 0.27, 21.36], [1.98, 1.88, 21.43], [5.69, 2.8, 21.4], [8.52, 4.33, 21.48], [10.15, 3.56, 21.79], [8.26, 6.11, 21.97], [7.07, 3.55, 22.45], [3.02, 5.02, 22.69], [4.37, 3.06, 22.63], [2.46, 0.86, 22.93], [8.3, 0.09, 23.11], [5.09, 5.71, 23.44], [5.17, 7.44, 23.97], [3.83, 1.86, 23.88], [6.22, 4.4, 23.93], [8.55, 6.58, 23.69], [4.79, 0.43, 24.51], [10.03, 5.55, 23.98], [7.48, 5.45, 24.84], [6.97, 1.28, 24.39], [5.78, 3.07, 25.13], [2.87, 2.93, 25.01], [2.88, 6.44, 26.09], [8.67, 2.77, 24.77], [1.39, 1.74, 25.28], [9.21, 4.48, 25.21], [8.76, 4.64, 39.67], [10.24, 3.77, 39.67], [8.84, 2.92, 38.06], [10.27, 3.79, 36.46], [8.84, 2.91, 35.82], [10.27, 3.79, 34.26], [8.77, 4.65, 32.63], [8.87, 2.93, 32.63], [10.27, 3.79, 31.02], [8.82, 2.92, 29.41], [10.27, 3.77, 28.75], [8.74, 2.87, 27.26], [2.93, 4.64, 39.67], [4.41, 3.77, 39.67], [3.02, 2.92, 38.06], [4.45, 3.79, 36.46], [3.01, 2.91, 35.82], [4.45, 3.79, 34.26], [2.94, 4.65, 32.63], [3.04, 2.93, 32.63], [4.45, 3.78, 31.0], [3.0, 2.9, 29.37], [4.43, 3.78, 28.75], [3.0, 2.91, 27.19], [5.84, 4.64, 39.67], [7.33, 3.77, 39.67], [5.93, 2.92, 38.06], [7.36, 3.79, 36.46], [5.92, 2.91, 35.82], [7.36, 3.79, 34.26], [5.86, 4.65, 32.63], [5.96, 2.93, 32.63], [7.35, 3.79, 30.99], [5.91, 2.92, 29.38], [7.33, 3.81, 28.75], [5.88, 2.91, 27.11], [7.43, 2.05, 39.67], [8.91, 1.18, 39.67], [7.51, 0.32, 38.06], [8.95, 1.2, 36.46], [7.51, 0.32, 35.82], [8.95, 1.2, 34.26], [7.44, 2.06, 32.63], [7.54, 0.34, 32.63], [8.95, 1.2, 31.02], [7.5, 0.33, 29.44], [8.95, 1.2, 28.79], [7.52, 0.28, 27.31], [1.6, 2.05, 39.67], [3.09, 1.18, 39.67], [1.69, 0.32, 38.06], [3.12, 1.2, 36.46], [1.69, 0.32, 35.82], [3.12, 1.2, 34.26], [1.62, 2.06, 32.63], [1.72, 0.34, 32.63], [3.12, 1.2, 31.0], [1.69, 0.31, 29.4], [3.12, 1.21, 28.73], [1.67, 0.24, 27.25], [4.52, 2.05, 39.67], [6.0, 1.18, 39.67], [4.6, 0.32, 38.06], [6.04, 1.2, 36.46], [4.6, 0.32, 35.82], [6.03, 1.2, 34.26], [4.53, 2.06, 32.63], [4.63, 0.34, 32.63], [6.02, 1.21, 31.01], [4.59, 0.33, 29.37], [6.02, 1.21, 28.77], [4.61, 0.33, 27.23], [10.08, 7.24, 39.67], [11.56, 6.36, 39.67], [10.17, 5.51, 38.06], [11.6, 6.39, 36.46], [10.16, 5.51, 35.82], [11.6, 6.39, 34.26], [10.1, 7.25, 32.63], [10.2, 5.53, 32.63], [11.61, 6.38, 31.02], [10.15, 5.5, 29.42], [11.61, 6.38, 28.83], [10.18, 5.54, 27.31], [4.26, 7.24, 39.67], [5.74, 6.36, 39.67], [4.34, 5.51, 38.06], [5.78, 6.39, 36.46], [4.34, 5.51, 35.82], [5.77, 6.39, 34.26], [4.27, 7.25, 32.63], [4.37, 5.53, 32.63], [5.78, 6.38, 31.01], [4.36, 5.48, 29.41], [5.8, 6.36, 28.78], [4.31, 5.55, 27.26], [7.17, 7.24, 39.67], [8.65, 6.36, 39.67], [7.25, 5.51, 38.06], [8.69, 6.39, 36.46], [7.25, 5.51, 35.82], [8.69, 6.39, 34.26], [7.18, 7.25, 32.63], [7.28, 5.53, 32.63], [8.69, 6.38, 31.02], [7.26, 5.5, 29.38], [8.68, 6.4, 28.76], [7.26, 5.54, 27.2]], "largest_force_eV_per_A": 0.059}, "notes_on_the_results": {"warnings": ["CaGa₄O₇'s bare levels, and so the dipole, are those of its partly filled plane, and may be far from a real surface's. So may the line-up, where the crystals hardly bond.", "The joined cell has rearranged, moving an atom of O in CaGa₄O₇ by 3.0 Å, and another search could end elsewhere.", "The crystals have begun to react or mix, and the values include that. These atoms have lost at least half of their shortest bonds to their own crystal, and are bonded to the other: 1 O of CaGa₄O₇ (from Ga to W).", "Alone, the slab of CaGa₄O₇ has rearranged, moving an atom of Ga by 1.9 Å, much as in the joined cell. Its bare levels are that slab's, and the work is measured against it."]}, "run_times": ["structure search with the learned potential PET-MAD and D3 (204 atoms): 615 s on 16 vCPUs (AMD EPYC).", "r²SCAN+rVV10 potentials and edges of a bulk crystal in our DFT code (24 atoms): 10 s on 16 vCPUs (AMD EPYC).", "HSE06 band edges of a bulk crystal in our DFT code (24 atoms): 11 s on 60 vCPUs (AMD EPYC).", "r²SCAN+rVV10 relaxation of a slab in our DFT code, 3 runs (96 to 204 atoms): 73 to 824 s each on 16 vCPUs (Intel Xeon).", "r²SCAN+rVV10 single point of a slab in our DFT code, 3 runs (96 to 204 atoms): 46 to 532 s each on 16 vCPUs (AMD EPYC, Intel Xeon)."]}